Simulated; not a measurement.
{"formula": "K2CuH2F8", "space_group": "P2_1/c", "property": "magnetic ground state among collinear orders", "method": {"name": "r²SCAN", "program": "dft", "known_error": "On insulators without a U in our tests, it told rightly whether a magnet has a net moment or is an antiferromagnet in 124 of 135, missed measured ordered moments by 0.4 μB on average, and gave an order to 9 of 22 that really have none. Its competing phases and elements may have used any of our builds. Put on one zero, their energies agreed within 0.13 meV per atom in nine of ten, but about one magnetic run in fifty ended in another state."}, "notes": ["The moments are spins alone, and a site's is that within a sphere whose radius is about 0.4 of its atom's shortest bond.", "A label such as F1 counts that element's sites, in the structure's order."], "caution": "Some of these results are doubtful; see the notes after them.", "structure": {"cell": {"a": 5.184, "b": 8.037, "c": 8.315, "beta": 92.65}, "sites": [["K", "4e", 0.4226, 0.1845, 0.7112], ["Cu", "2a", 0, 0, 0], ["H", "4e", 0.1374, 0.6706, 0.0536], ["F", "4e", 0.0932, 0.2291, 0.9608], ["F", "4e", 0.1647, 0.0079, 0.1921], ["F", "4e", 0.2855, 0.5668, 0.4123], ["F", "4e", 0.3007, 0.6098, 0.0613]], "relaxed_in": "r²SCAN", "starting_structure": "a guess, made by putting other elements into another crystal's structure, and relaxing or resizing it with learned potentials"}, "values": {"magnetic_order": "ferromagnetic", "kind_of_order_is_decided_in_this_method": false, "net_moment_μB_per_formula_unit": 1.0, "magnetisation_T": 0.067, "site_moments_μB": {"Cu": 0.56, "F1": 0.16}, "list_of_orders": [{"order": "spins opposed in all of the Cu–Cu pairs at 5.18 Å and all at 5.78 Å", "energy_meV_per_magnetic_atom": -0.2}, {"order": "spins opposed in all of the Cu–Cu pairs at 5.18 Å and half at 5.78 Å", "energy_meV_per_magnetic_atom": -0.2}, {"order": "spins opposed in all of the Cu–Cu pairs at 5.18 Å and none at 5.78 Å", "energy_meV_per_magnetic_atom": -0.1}, {"order": "spins opposed in none of the Cu–Cu pairs at 5.18 Å and all at 5.78 Å", "energy_meV_per_magnetic_atom": -0.1}, {"order": "parallel spins", "energy_meV_per_magnetic_atom": 0}]}, "ground_state": {"method": "r²SCAN", "program": "dft", "energy_above_hull_meV_per_atom": 0}, "notes_on_the_results": {"notes": ["By their coarse meshes of k-points, the list's energies can be several meV off.", "The lowest orders that were compared lie within 1 meV per magnetic atom of each other, so in this method the crystal would order only below about 10 K, if at all, unless other pairs of spins couple more strongly.", "The magnetic order is undecided, since the lowest states are too close to rank with confidence. One of them has opposed spins and no net moment, and the values are for another.", "No state is clearly lower than this one, of those found from seven collinear starts. The list's distances and energies, per Cu, are from rougher runs with fewer k-points, on the structure relaxed from parallel spins. With the two compared states relaxed and with the full k-points, the lowest of them lies 0.1 meV per Cu below this state, which is too little to count. In the rougher runs, an opposed order at −0.2 meV per Cu has a gap in r²SCAN that is 0.09 eV wider than parallel spins'. The list leaves out further states, from 0.0 up.", "Without a U, the gap in r²SCAN of a compound with moments on an open d shell can be several times too narrow."]}}